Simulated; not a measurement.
{"formula": "Cs2SnO2", "space_group": "P2_12_12_1", "property": "orbital make-up of the electronic states", "method": {"name": "r²SCAN+rVV10, with Löwdin's projections of the states", "program": "our DFT code", "known_error": "In our tests on 61 crystals, our DFT code and VASP agreed within 0.05 eV on a centre and 1 point on a share nine times in ten, but another choice of orbitals often changes a share by 10 to 60% of itself, and typically moves a centre by 0.1 eV, or by 0.3 for an early metal's d and 0.7 for a metal's p."}, "notes": ["Our DFT code projects the states on free atoms' orbitals, made orthogonal by Löwdin's method, and our own script averages over energy, so counts and shares are approximate.", "A shell's centre is the mean energy of the middle 80% of its filled states, over all its element's atoms, and its marks are the means around their 10% and 90% points. Its count includes its share of the bonds, so a formally empty shell has one too.", "What a shell has below the lowest energy that is counted, as in the 2s bands of N, O and F, is left out, so its count can be short.", "Energies are from the valence-band top, and states are counted down to −12 eV, or −17 for Cs 5p and Sn 5s. A shell may have gaps between its marks, so its centre is a mean and needn't be a level. Weight in a distant band can pull a mark far out, and the centre too.", "The shares of the highest filled and the lowest empty state are means over any states that are degenerate with them. Those within 0.3 eV can differ, since a flatter band nearby can outweigh that state.", "The empty d shell of Cs isn't projected on, so the other atoms' shares take in part of that weight.", "These states are calculated without spin–orbit coupling, which would split Cs 5p and Sn 5p.", "The remaining notes are on the crystal's structure and ground state.", "The gap in r²SCAN+rVV10 is typically 20 to 30% too narrow, by our tests."], "caution": "Some of these results are doubtful; see the notes after them.", "values": {"filled_shells": {"Cs 5p": {"electrons_per_atom": 5.9, "centre_eV": -8.68, "lower_mark_eV": -9.4, "upper_mark_eV": -8.0}, "Sn 5s": {"electrons_per_atom": 1.3, "centre_eV": -4.88, "lower_mark_eV": -7.3, "upper_mark_eV": -0.5}, "Sn 5p": {"electrons_per_atom": 1.5, "centre_eV": -2.42, "lower_mark_eV": -5.6, "upper_mark_eV": -0.4}, "O 2p": {"electrons_per_atom": 5.2, "centre_eV": -2.22, "lower_mark_eV": -5.1, "upper_mark_eV": -0.9}}, "shares_within_0.3_eV_of_the_valence_band_top_percent": {"O 2p": 49, "Sn 5p": 24, "Sn 5s": 15, "the rest": 12}, "shares_within_0.3_eV_of_the_conduction_band_bottom_percent": {"Sn 5p": 30, "O 2p": 8, "Sn 5s": 2, "the rest": 60}, "shares_of_the_highest_filled_state_percent": {"O 2p": 49, "Sn 5p": 25, "Sn 5s": 16, "the rest": 10}, "shares_of_the_lowest_empty_state_percent": {"Sn 5p": 29, "O 2p": 6, "the rest": 65}}, "structure": {"cell": {"a": 5.919, "b": 7.734, "c": 11.695}, "sites": [["Cs", "4a", 0.0064, 0.1445, 0.2392], ["Cs", "4a", 0.0095, 0.6047, 0.5874], ["Sn", "4a", 0.0027, 0.1153, 0.5583], ["O", "4a", 0.0185, 0.9239, 0.4437], ["O", "4a", 0.1682, 0.7923, 0.0444]], "relaxed_in": "r²SCAN+rVV10", "starting_structure": "a guess, made by putting other elements into another crystal's structure, and relaxing or resizing it with learned potentials"}, "ground_state": {"method": "r²SCAN+rVV10", "program": "our DFT code", "energy_above_hull_meV_per_atom": 0, "magnetic_order": "none"}, "notes_on_the_results": {"notes": ["The highest energy at which Cs 5p holds most of the states is −7.96 eV, and the next band begins 0.70 eV above that.", "The rest of the states lies in shells that aren't named, such as most elements' outer s, or in no orbital, as between the atoms. At the conduction-band bottom it is so large that the named shells are a poor description. Most metals' empty p shells aren't projected on, so their neighbours' counts and shares take in part of that weight."]}, "run_times": {"this_property": ["Our DFT code, r²SCAN+rVV10 single point with density of states (20 atoms, 60 k-points, 350-point k-mesh for the density of states): 60 s on 16 vCPUs (AMD EPYC)."]}}